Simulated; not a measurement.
{"material": "Fm-3m HfO₂(110) on Ibam SiSe₂(010)", "family": "junctions of semiconductors and insulators", "design": {"substrate": "SiSe2", "film": "HfO2 Fm-3m", "fit": 1}, "method": "One abrupt interface between two stoichiometric slabs in vacuum, at 0 K, with the film strained to the substrate. Indices are on the axes of each space group's standard setting. Each crystal was relaxed beforehand in r²SCAN+rVV10 in VASP. The learned potential PET-MAD ranked its faces and endings, and with D3 chose the arrangement, and but for magnetic metals and some other magnets set the film's thinning and inner displacements and each slab's far face, which DFT holds as they are. r²SCAN+rVV10 in our DFT code (PAW, 480 eV, dipole correction) relaxed up to 6 Å on each side of the interface, and the same atoms of each slab alone, for up to three pairs of endings. The values are those of the pair with the highest work of separation less the cost of its two cuts, which is the potential's less what the bare slabs gain in DFT. Band edges are those of the unstrained bulk crystals in HSE06, plus any spin–orbit shift from r²SCAN in VASP, lined up by the atoms' potentials in each slab's middle, and followed to the interface along any field there.", "check_against_measurements": {"summary": "The valence offsets were compared with published measurements on 103 pairs, whatever face was measured, and the conduction offsets on 40, many of them derived from measured gaps. They were 0.91 and 0.93 eV off (root mean square). Half of the valence offsets were within 0.38 eV, but 19 missed by over 1 eV, and the worst by 3.9 eV. Sorted afterwards, those with a face that is said to be made neutral by a partly filled plane, or with a warning of a field, did no better than predicting no change, and those with a gap of over 6 eV were about 1.2 eV off. The work and the dipole are unchecked. About a fifth of the library was added after this comparison: most of its magnets, ordered alloys and semimetals, every crystal of over 24 atoms, and those with Pr, Nd or a noble gas.", "properties": {"valence offset": {"bar": "missed, with a mean error in a change of 0.92 eV, against a bar of 0.35 and 1.76 for predicting no change", "least_change_taken_as_resolved": "0.95 eV"}, "conduction offset": {"bar": "missed, with a mean error in a change of 0.70 eV, against a bar of 0.35 and 1.42 for predicting no change", "least_change_taken_as_resolved": "0.95 eV"}}}, "known_limit": "Our DFT code often warns that a k-mesh, which is shifted off Γ, lacks the crystal's symmetry. For 107 bulk crystals with that warning, the HSE06 gaps were within 0.1 eV of VASP's. Its effect on the slabs is untested.", "warnings": ["Nothing tests how far the two crystals would react in time, or whether this interface could be grown. Other faces, endings or oxygen contents can give very different values."], "substrate": {"formula": "SiSe2", "space_group": "Ibam", "lattice_lengths_A": [6.008, 9.642, 5.851], "face": "(010)", "cells_in_the_ending": 1, "outer_planes_before_relaxing": "Se₂, Si₂ at 1.2 Å, Se₂ at 2.4 Å", "on_the_relaxed_bare_face": "each element's outermost atom lies at a depth of 0.0 Å for Se and 1.2 Å for Si", "hse06_gap_eV": 2.66, "r2scan_rvv10_gap_without_spin_orbit_coupling_eV": 2.04, "spin_orbit_coupling_included": true, "bare_ionisation_energy_eV": 6.22, "bare_electron_affinity_eV": 3.56}, "film": {"formula": "HfO2", "space_group": "Fm-3m", "lattice_lengths_A": [5.038, 5.038, 5.038], "face": "(110)", "cells_in_the_ending": 1, "outer_planes_before_relaxing": "HfO₂, HfO₂ at 1.8 Å", "on_the_relaxed_bare_face": "each element's outermost atom lies at a depth of 0.0 Å for O and 0.3 Å for Hf", "note": "The lattice lengths are the unstrained crystal's, and the bare levels the strained film's.", "hse06_gap_eV": 5.43, "r2scan_rvv10_gap_without_spin_orbit_coupling_eV": 4.29, "spin_orbit_coupling_included": true, "bare_ionisation_energy_eV": 6.37, "bare_electron_affinity_eV": 0.94}, "fit": "6 cells of HfO₂(110) on 3 of SiSe₂(010), with [1-1-2] along [100], in 105.4 Å² and 270 atoms; the film is strained by +0.6% and −2.6% in the plane and +0.9% along its normal", "values": {"valence_offset_eV": 0.33, "conduction_offset_eV": 3.1, "work_of_separation_J_per_m2": 0.36, "shortest_distance_across_A": 2.83, "interface_dipole_eV": 0.48, "alignment": "staggered (type II), with the lower conduction edge in SiSe₂ and the higher valence edge in HfO₂"}, "standard_errors": {}, "definitions": {"valence_offset_eV": "The film's valence edge less the substrate's.", "conduction_offset_eV": "The film's conduction edge less the substrate's.", "work_of_separation_J_per_m2": "The energy to part the interface into two relaxed slabs, with the film still strained.", "shortest_distance_across_A": "The shortest distance between an atom of the substrate and one of the film.", "interface_dipole_eV": "How far joining raises the film's levels against the substrate's, from where a common vacuum level puts them."}, "search": ["the learned potential PET-MAD, with D3's dispersion, relaxed 32 placings, and has a work of separation of 0.43 J/m² for this one", "SiSe₂ ends, before relaxing and in one cell of its face, in Se₂, Si₂ at 1.2 Å, Se₂ at 2.4 Å", "HfO₂ ends, before relaxing and in one cell of its face, in HfO₂, HfO₂ at 1.8 Å"], "other_endings": [], "bonding": "shortest distance across 2.83 Å (O–Se, the film's atom first); contacts within 1.17 times their covalent radii and 0.7 Å of both atoms' shortest: Hf–Se 3.8 per nm² at 3.02–3.24 Å", "structure": {"cell_A": [[0.0, 6.008, 0.0], [-17.552, 0.0, 0.0], [0.0, 0.0, 51.2]], "symbols": "Se Se Si Si Se Se Se Se Si Si Se Se Se Se Si Si Se Se Se Se Si Si Se Se Se Se Si Si Se Se Se Se Si Si Se Se Se Se Si Si Se Se Se Se Si Si Se Se Se Se Si Si Se Se Se Se Si Si Se Se Se Se Si Si Se Se Se Se Si Si Se Se Hf O O Hf O O Hf O O Hf O O Hf O O Hf O O Hf O O Hf O O Hf O O Hf O O Hf O O Hf O O Hf O O Hf O O Hf O O Hf O O Hf O O Hf O O Hf O O Hf O O Hf O O Hf O O Hf O O Hf O O Hf O O Hf O O Hf O O Hf O O Hf O O Hf O O Hf O O Hf O O Hf O O Hf O O Hf O O Hf O O Hf O O Hf O O Hf O O Hf O O Hf O O Hf O O Hf O O Hf O O Hf O O Hf O O Hf O O Hf O O Hf O O Hf O O Hf O O Hf O O Hf O O Hf O O Hf O O Hf O O Hf O O Hf O O Hf O O Hf O O Hf O O Hf O O Hf O O Hf O O Hf O O Hf O O", "substrate_atoms": 72, "positions_from_the_learned_potential_A": [[-11.7, 4.27, 6.68], [-8.78, 1.77, 6.67], [-7.31, 3.01, 7.9], [-10.24, 3.01, 7.89], [-11.7, 1.74, 9.1], [-8.78, 4.28, 9.11], [-8.78, 1.28, 11.56], [-11.7, 4.73, 11.56], [-10.24, 0.0, 12.76], [-7.31, 0.0, 12.76], [-8.78, 4.73, 13.95], [-11.7, 1.28, 13.95], [-11.7, 4.29, 16.38], [-8.78, 1.72, 16.38], [-7.31, 3.0, 17.58], [-10.24, 3.0, 17.58], [-11.7, 1.72, 18.77], [-8.78, 4.29, 18.77], [-8.99, 1.48, 21.21], [-11.58, 4.65, 21.29], [-10.28, 0.1, 22.47], [-7.34, 0.38, 22.35], [-8.67, 5.02, 23.68], [-11.93, 1.22, 23.62], [-5.85, 4.27, 6.68], [-2.93, 1.77, 6.67], [-1.46, 3.01, 7.9], [-4.39, 3.01, 7.89], [-5.85, 1.74, 9.1], [-2.93, 4.28, 9.11], [-2.93, 1.28, 11.56], [-5.85, 4.73, 11.56], [-4.39, 0.0, 12.76], [-1.46, 0.0, 12.76], [-2.93, 4.73, 13.95], [-5.85, 1.28, 13.95], [-5.85, 4.29, 16.38], [-2.93, 1.72, 16.38], [-1.46, 3.0, 17.58], [-4.39, 3.0, 17.58], [-5.85, 1.72, 18.77], [-2.93, 4.29, 18.77], [-2.69, 1.37, 21.3], [-5.91, 5.07, 21.17], [-4.42, 0.32, 22.37], [-1.54, 5.87, 22.6], [-3.26, 5.04, 23.83], [-5.89, 1.8, 23.32], [-0.0, 4.27, 6.68], [-14.63, 1.77, 6.67], [-13.17, 3.01, 7.9], [-16.09, 3.01, 7.89], [-0.0, 1.74, 9.1], [-14.63, 4.28, 9.11], [-14.63, 1.28, 11.56], [0.0, 4.73, 11.56], [-16.09, 0.0, 12.76], [-13.16, 0.0, 12.76], [-14.63, 4.73, 13.95], [0.0, 1.28, 13.95], [0.0, 4.29, 16.38], [-14.63, 1.72, 16.38], [-13.16, 3.0, 17.58], [-16.09, 3.0, 17.58], [0.0, 1.72, 18.77], [-14.63, 4.29, 18.77], [-14.78, 0.85, 21.29], [-0.26, 4.39, 21.4], [-16.16, 5.5, 22.51], [-13.22, 5.7, 22.47], [-14.57, 4.14, 23.49], [-17.41, 0.77, 23.94], [-8.68, 5.59, 44.28], [-6.52, 5.58, 44.52], [-4.99, 1.61, 44.53], [-5.75, 0.59, 42.85], [-6.5, 2.59, 42.69], [-5.02, 4.58, 42.69], [-5.75, 3.6, 40.83], [-6.48, 5.63, 40.9], [-5.0, 1.6, 40.89], [-5.75, 0.59, 39.1], [-3.56, 0.61, 39.1], [-7.94, 0.58, 39.1], [-5.75, 3.6, 37.3], [-6.49, 5.61, 37.3], [-5.01, 1.58, 37.3], [-5.75, 0.59, 35.5], [-3.56, 0.61, 35.5], [-5.01, 4.59, 35.5], [-5.75, 3.6, 33.7], [-6.49, 5.61, 33.7], [-5.01, 1.58, 33.7], [-5.75, 0.59, 31.91], [-3.56, 0.61, 31.9], [-5.01, 4.59, 31.9], [-5.77, 3.63, 30.18], [-6.38, 5.77, 30.07], [-4.91, 1.75, 30.17], [-5.82, 0.49, 28.09], [-3.68, 0.46, 28.32], [-5.1, 4.45, 28.31], [-5.82, 3.49, 26.72], [-6.51, 5.5, 26.44], [-5.01, 1.57, 26.46], [-11.61, 1.59, 44.28], [-9.44, 1.57, 44.52], [-7.91, 3.61, 44.53], [-8.68, 2.59, 42.85], [-9.43, 4.59, 42.69], [-7.94, 0.58, 42.69], [-8.68, 5.6, 40.83], [-9.4, 1.62, 40.9], [-7.93, 3.6, 40.89], [-8.68, 2.6, 39.1], [-6.49, 2.61, 39.1], [-10.86, 2.58, 39.1], [-8.68, 5.6, 37.3], [-9.41, 1.61, 37.3], [-7.94, 3.58, 37.3], [-8.68, 2.6, 35.5], [-6.49, 2.61, 35.5], [-7.94, 0.58, 35.5], [-8.68, 5.6, 33.7], [-9.41, 1.61, 33.7], [-7.94, 3.58, 33.7], [-8.68, 2.6, 31.91], [-6.49, 2.61, 31.9], [-7.94, 0.58, 31.9], [-8.68, 5.63, 30.16], [-9.29, 1.75, 30.06], [-7.83, 3.75, 30.16], [-8.75, 2.49, 28.07], [-6.59, 2.45, 28.31], [-8.03, 0.44, 28.26], [-8.76, 5.49, 26.64], [-9.48, 1.53, 26.42], [-7.92, 3.55, 26.44], [-17.46, 5.59, 44.28], [-15.29, 5.58, 44.52], [-13.76, 1.61, 44.53], [-14.53, 0.59, 42.85], [-15.28, 2.59, 42.69], [-13.79, 4.58, 42.69], [-14.53, 3.6, 40.83], [-15.25, 5.63, 40.9], [-13.78, 1.6, 40.89], [-14.53, 0.59, 39.1], [-12.34, 0.61, 39.1], [-16.71, 0.58, 39.1], [-14.53, 3.6, 37.3], [-15.27, 5.61, 37.3], [-13.79, 1.58, 37.3], [-14.53, 0.59, 35.5], [-12.34, 0.61, 35.5], [-13.79, 4.59, 35.5], [-14.53, 3.6, 33.7], [-15.27, 5.61, 33.7], [-13.79, 1.58, 33.7], [-14.53, 0.59, 31.91], [-12.34, 0.61, 31.9], [-13.79, 4.59, 31.9], [-14.53, 3.63, 30.16], [-15.15, 5.76, 30.07], [-13.69, 1.73, 30.12], [-14.57, 0.53, 28.12], [-12.44, 0.46, 28.26], [-13.87, 4.45, 28.3], [-14.6, 3.53, 26.67], [-15.32, 5.55, 26.5], [-13.81, 1.58, 26.41], [-14.53, 3.59, 44.28], [-12.37, 3.58, 44.52], [-10.84, 5.62, 44.53], [-11.6, 4.59, 42.85], [-12.35, 0.58, 42.69], [-10.87, 2.58, 42.69], [-11.6, 1.6, 40.83], [-12.33, 3.62, 40.9], [-10.85, 5.6, 40.89], [-11.6, 4.6, 39.1], [-9.41, 4.61, 39.1], [-13.79, 4.59, 39.1], [-11.6, 1.59, 37.3], [-12.34, 3.61, 37.3], [-10.86, 5.59, 37.3], [-11.6, 4.6, 35.5], [-9.41, 4.61, 35.5], [-10.86, 2.58, 35.5], [-11.6, 1.59, 33.7], [-12.34, 3.61, 33.7], [-10.86, 5.59, 33.7], [-11.6, 4.6, 31.91], [-9.41, 4.61, 31.9], [-10.86, 2.58, 31.9], [-11.6, 1.63, 30.16], [-12.22, 3.74, 30.08], [-10.76, 5.74, 30.12], [-11.65, 4.5, 28.1], [-9.5, 4.45, 28.27], [-10.96, 2.44, 28.27], [-11.69, 1.49, 26.65], [-12.39, 3.53, 26.45], [-10.86, 5.56, 26.45], [-2.83, 1.59, 44.28], [-0.67, 1.57, 44.52], [-16.69, 3.61, 44.53], [-17.45, 2.59, 42.85], [-0.65, 4.59, 42.69], [-16.72, 0.58, 42.69], [-17.45, 5.6, 40.83], [-0.63, 1.62, 40.9], [-16.7, 3.6, 40.89], [-17.45, 2.6, 39.1], [-15.27, 2.61, 39.1], [-2.09, 2.58, 39.1], [-17.45, 5.6, 37.3], [-0.64, 1.61, 37.3], [-16.71, 3.58, 37.3], [-17.45, 2.6, 35.5], [-15.27, 2.61, 35.5], [-16.71, 0.58, 35.5], [-17.45, 5.6, 33.7], [-0.64, 1.61, 33.7], [-16.71, 3.58, 33.7], [-17.45, 2.6, 31.91], [-15.27, 2.61, 31.9], [-16.71, 0.58, 31.9], [-17.46, 5.63, 30.16], [-0.52, 1.75, 30.08], [-16.6, 3.74, 30.15], [-17.5, 2.52, 28.12], [-15.37, 2.49, 28.27], [-16.81, 0.46, 28.3], [-17.51, 5.51, 26.68], [-0.75, 1.59, 26.51], [-16.72, 3.58, 26.39], [-5.76, 3.59, 44.28], [-3.59, 3.58, 44.52], [-2.06, 5.62, 44.53], [-2.83, 4.59, 42.85], [-3.58, 0.58, 42.69], [-2.09, 2.58, 42.69], [-2.83, 1.6, 40.83], [-3.55, 3.62, 40.9], [-2.08, 5.6, 40.89], [-2.83, 4.6, 39.1], [-0.64, 4.61, 39.1], [-5.01, 4.59, 39.1], [-2.83, 1.59, 37.3], [-3.56, 3.61, 37.3], [-2.09, 5.59, 37.3], [-2.83, 4.6, 35.5], [-0.64, 4.61, 35.5], [-2.09, 2.58, 35.5], [-2.83, 1.59, 33.7], [-3.56, 3.61, 33.7], [-2.09, 5.59, 33.7], [-2.83, 4.6, 31.91], [-0.64, 4.61, 31.9], [-2.09, 2.58, 31.9], [-2.85, 1.63, 30.18], [-3.46, 3.76, 30.1], [-1.98, 5.74, 30.12], [-2.86, 4.52, 28.15], [-0.71, 4.46, 28.3], [-2.2, 2.47, 28.35], [-2.9, 1.51, 26.75], [-3.6, 3.53, 26.49], [-2.07, 5.58, 26.51]], "relaxed_positions_A": [[-11.7, 4.27, 6.68], [-8.78, 1.77, 6.67], [-7.31, 3.01, 7.9], [-10.24, 3.01, 7.89], [-11.7, 1.74, 9.1], [-8.78, 4.28, 9.11], [-8.78, 1.28, 11.56], [-11.7, 4.73, 11.56], [-10.24, 0.0, 12.76], [-7.31, 0.0, 12.76], [-8.78, 4.73, 13.95], [-11.7, 1.28, 13.95], [-11.7, 4.29, 16.38], [-8.78, 1.72, 16.38], [-7.31, 3.0, 17.58], [-10.24, 3.0, 17.58], [-11.7, 1.72, 18.77], [-8.78, 4.29, 18.77], [-8.95, 1.45, 21.21], [-11.6, 4.68, 21.29], [-10.28, 0.1, 22.47], [-7.34, 0.31, 22.37], [-8.7, 4.97, 23.67], [-11.9, 1.28, 23.6], [-5.85, 4.27, 6.68], [-2.93, 1.77, 6.67], [-1.46, 3.01, 7.9], [-4.39, 3.01, 7.89], [-5.85, 1.74, 9.1], [-2.93, 4.28, 9.11], [-2.93, 1.28, 11.56], [-5.85, 4.73, 11.56], [-4.39, 0.0, 12.76], [-1.46, 0.0, 12.76], [-2.93, 4.73, 13.95], [-5.85, 1.28, 13.95], [-5.85, 4.29, 16.38], [-2.93, 1.72, 16.38], [-1.46, 3.0, 17.58], [-4.39, 3.0, 17.58], [-5.85, 1.72, 18.77], [-2.93, 4.29, 18.77], [-2.71, 1.36, 21.31], [-5.9, 5.0, 21.18], [-4.41, 0.27, 22.39], [-1.53, 5.89, 22.62], [-3.22, 5.0, 23.84], [-5.89, 1.71, 23.38], [-0.0, 4.27, 6.68], [-14.63, 1.77, 6.67], [-13.17, 3.01, 7.9], [-16.09, 3.01, 7.89], [-0.0, 1.74, 9.1], [-14.63, 4.28, 9.11], [-14.63, 1.28, 11.56], [0.0, 4.73, 11.56], [-16.09, 0.0, 12.76], [-13.16, 0.0, 12.76], [-14.63, 4.73, 13.95], [0.0, 1.28, 13.95], [0.0, 4.29, 16.38], [-14.63, 1.72, 16.38], [-13.16, 3.0, 17.58], [-16.09, 3.0, 17.58], [0.0, 1.72, 18.77], [-14.63, 4.29, 18.77], [-14.77, 0.9, 21.3], [-0.23, 4.42, 21.4], [-16.15, 5.54, 22.52], [-13.21, 5.75, 22.49], [-14.56, 4.2, 23.5], [-17.41, 0.81, 23.93], [-8.68, 5.61, 44.27], [-6.51, 5.59, 44.52], [-4.98, 1.62, 44.53], [-5.75, 0.6, 42.85], [-6.49, 2.6, 42.68], [-5.01, 4.59, 42.68], [-5.75, 3.61, 40.82], [-6.47, 5.64, 40.89], [-5.0, 1.61, 40.89], [-5.74, 0.61, 39.09], [-3.56, 0.62, 39.09], [-7.93, 0.59, 39.09], [-5.74, 3.61, 37.29], [-6.48, 5.62, 37.29], [-5.01, 1.59, 37.29], [-5.74, 0.61, 35.5], [-3.56, 0.62, 35.5], [-5.01, 4.6, 35.5], [-5.74, 3.61, 33.7], [-6.48, 5.62, 33.7], [-5.01, 1.59, 33.7], [-5.74, 0.61, 31.9], [-3.56, 0.62, 31.9], [-5.01, 4.6, 31.9], [-5.76, 3.64, 30.17], [-6.37, 5.78, 30.06], [-4.9, 1.76, 30.15], [-5.82, 0.49, 28.08], [-3.68, 0.46, 28.31], [-5.1, 4.45, 28.3], [-5.83, 3.48, 26.72], [-6.52, 5.5, 26.42], [-5.02, 1.56, 26.45], [-11.6, 1.6, 44.27], [-9.43, 1.58, 44.52], [-7.9, 3.63, 44.53], [-8.67, 2.6, 42.85], [-9.42, 4.6, 42.68], [-7.94, 0.59, 42.68], [-8.67, 5.62, 40.82], [-9.4, 1.63, 40.89], [-7.92, 3.61, 40.89], [-8.67, 2.61, 39.09], [-6.48, 2.62, 39.09], [-10.86, 2.6, 39.09], [-8.67, 5.61, 37.29], [-9.41, 1.62, 37.29], [-7.93, 3.6, 37.29], [-8.67, 2.61, 35.5], [-6.48, 2.62, 35.5], [-7.93, 0.59, 35.5], [-8.67, 5.61, 33.7], [-9.41, 1.62, 33.7], [-7.93, 3.6, 33.7], [-8.67, 2.61, 31.9], [-6.48, 2.62, 31.9], [-7.93, 0.59, 31.9], [-8.67, 5.64, 30.16], [-9.29, 1.77, 30.05], [-7.82, 3.77, 30.15], [-8.75, 2.49, 28.06], [-6.6, 2.46, 28.3], [-8.03, 0.44, 28.25], [-8.77, 5.49, 26.65], [-9.49, 1.51, 26.41], [-7.93, 3.54, 26.42], [-17.45, 5.61, 44.27], [-15.29, 5.59, 44.52], [-13.76, 1.62, 44.53], [-14.52, 0.6, 42.85], [-15.27, 2.6, 42.68], [-13.79, 4.59, 42.68], [-14.52, 3.61, 40.82], [-15.25, 5.64, 40.89], [-13.77, 1.61, 40.89], [-14.52, 0.61, 39.09], [-12.33, 0.62, 39.09], [-16.71, 0.59, 39.09], [-14.52, 3.61, 37.29], [-15.26, 5.62, 37.29], [-13.78, 1.59, 37.29], [-14.52, 0.61, 35.5], [-12.33, 0.62, 35.5], [-13.78, 4.6, 35.5], [-14.52, 3.61, 33.7], [-15.26, 5.62, 33.7], [-13.78, 1.59, 33.7], [-14.52, 0.61, 31.9], [-12.33, 0.62, 31.9], [-13.78, 4.6, 31.9], [-14.52, 3.64, 30.16], [-15.14, 5.77, 30.06], [-13.67, 1.75, 30.11], [-14.58, 0.52, 28.1], [-12.45, 0.46, 28.26], [-13.87, 4.45, 28.28], [-14.61, 3.51, 26.66], [-15.33, 5.54, 26.48], [-13.82, 1.57, 26.4], [-14.53, 3.6, 44.27], [-12.36, 3.59, 44.52], [-10.83, 5.63, 44.53], [-11.6, 4.6, 42.85], [-12.34, 0.6, 42.68], [-10.86, 2.59, 42.68], [-11.6, 1.61, 40.82], [-12.32, 3.63, 40.89], [-10.85, 5.61, 40.89], [-11.6, 4.61, 39.09], [-9.41, 4.62, 39.09], [-13.78, 4.6, 39.09], [-11.6, 1.61, 37.29], [-12.33, 3.62, 37.29], [-10.86, 5.6, 37.29], [-11.6, 4.61, 35.5], [-9.41, 4.62, 35.5], [-10.86, 2.6, 35.5], [-11.6, 1.61, 33.7], [-12.33, 3.62, 33.7], [-10.86, 5.6, 33.7], [-11.6, 4.61, 31.9], [-9.41, 4.62, 31.9], [-10.86, 2.6, 31.9], [-11.59, 1.64, 30.16], [-12.21, 3.77, 30.06], [-10.75, 5.76, 30.12], [-11.66, 4.5, 28.08], [-9.51, 4.45, 28.27], [-10.96, 2.44, 28.26], [-11.69, 1.48, 26.65], [-12.4, 3.52, 26.42], [-10.87, 5.55, 26.42], [-2.83, 1.6, 44.27], [-0.66, 1.58, 44.52], [-16.68, 3.63, 44.53], [-17.45, 2.6, 42.85], [-0.64, 4.6, 42.68], [-16.71, 0.59, 42.68], [-17.45, 5.62, 40.82], [-0.62, 1.63, 40.89], [-16.7, 3.61, 40.89], [-17.45, 2.61, 39.09], [-15.26, 2.62, 39.09], [-2.08, 2.6, 39.09], [-17.45, 5.61, 37.29], [-0.63, 1.62, 37.29], [-16.71, 3.6, 37.29], [-17.45, 2.61, 35.5], [-15.26, 2.62, 35.5], [-16.71, 0.59, 35.5], [-17.45, 5.61, 33.7], [-0.63, 1.62, 33.7], [-16.71, 3.6, 33.7], [-17.45, 2.61, 31.9], [-15.26, 2.62, 31.9], [-16.71, 0.59, 31.9], [-17.45, 5.64, 30.16], [-0.51, 1.77, 30.07], [-16.59, 3.75, 30.13], [-17.5, 2.52, 28.12], [-15.37, 2.48, 28.27], [-16.81, 0.46, 28.29], [-17.52, 5.5, 26.69], [-0.75, 1.57, 26.5], [-16.73, 3.57, 26.39], [-5.75, 3.6, 44.27], [-3.58, 3.59, 44.52], [-2.05, 5.63, 44.53], [-2.82, 4.6, 42.85], [-3.57, 0.6, 42.68], [-2.08, 2.59, 42.68], [-2.82, 1.61, 40.82], [-3.55, 3.63, 40.89], [-2.07, 5.61, 40.89], [-2.82, 4.61, 39.09], [-0.63, 4.62, 39.09], [-5.01, 4.6, 39.09], [-2.82, 1.61, 37.29], [-3.56, 3.62, 37.29], [-2.08, 5.6, 37.29], [-2.82, 4.61, 35.5], [-0.63, 4.62, 35.5], [-2.08, 2.6, 35.5], [-2.82, 1.61, 33.7], [-3.56, 3.62, 33.7], [-2.08, 5.6, 33.7], [-2.82, 4.61, 31.9], [-0.63, 4.62, 31.9], [-2.08, 2.6, 31.9], [-2.84, 1.64, 30.18], [-3.45, 3.78, 30.08], [-1.97, 5.76, 30.12], [-2.87, 4.52, 28.13], [-0.72, 4.46, 28.29], [-2.2, 2.47, 28.33], [-2.91, 1.51, 26.74], [-3.61, 3.52, 26.46], [-2.08, 5.58, 26.48]], "largest_force_eV_per_A": 0.052}, "run_times": ["structure search with the learned potential PET-MAD and D3 (270 atoms): 1,481 s on 16 vCPUs (AMD EPYC).", "r²SCAN+rVV10 potentials and edges of a bulk crystal in our DFT code, 2 runs (3 to 6 atoms): 6 to 7 s each on 16 vCPUs (AMD EPYC, Intel Xeon).", "HSE06 band edges of a bulk crystal in our DFT code, 2 runs (3 to 6 atoms): 8 to 11 s each on 16 vCPUs (AMD EPYC, Intel Xeon).", "r²SCAN+rVV10 relaxation of a slab in our DFT code, 3 runs (72 to 270 atoms): 87 to 2,487 s each on 16 vCPUs (Intel Xeon).", "r²SCAN+rVV10 single point of a slab in our DFT code, 3 runs (72 to 270 atoms): 89 to 764 s each on 16 vCPUs (AMD EPYC, Intel Xeon)."]}